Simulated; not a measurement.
{"series": "Pairs of Al on a site of Si with a defect on a site of Si in silicon, at the charge +1", "what_changes": "the partner", "about": "These values are gathered from the members' own records, and the series may have further members that aren't given here. A pair of members is compared in the methods that have both. The methods disagree on it if two put it in opposite orders, each by more than any stated margin, and it's otherwise too close to tell if one is within that margin. Signs are counted likewise. A percentage is null where the mean size is within the margin. Agreement between methods doesn't show that they're right.", "quantities": [{"quantity": "the relaxation volume with the Fermi level tied to the conduction band's edge, in Å³", "methods_and_checks": ["Plane-wave PAW DFT, from supercells' stresses, with each method on its own lattice. Against measurements, and as a share of their mean size, HSE06 missed the volumes of 12 dopants in Si, Ge, GaAs and diamond by 20% on average, the pressure shifts of 16 levels in Si, Ge, GaAs and InP by 19%, and the traceless dipoles of 6 defects in Si and diamond by 26%, with every clear sign right. Most of those levels' shifts are largely the band's own. No other host was checked, and so no oxide or nitride."], "members": [{"member": "Au on a site of Si", "HSE06": 5.0, "DD-r²SCAN": 4.8, "r²SCAN": 4.6}, {"member": "Pt on a site of Si", "HSE06": 0.7, "DD-r²SCAN": 0.8, "r²SCAN": 0.8}, {"member": "S on a site of Si", "HSE06": 0.7, "DD-r²SCAN": 0.9, "r²SCAN": 1.0}, {"member": "Se on a site of Si", "HSE06": 6.5, "DD-r²SCAN": 6.6, "r²SCAN": 6.7}, {"member": "Te on a site of Si", "HSE06": 14.6, "DD-r²SCAN": 14.8, "r²SCAN": 15.0}, {"member": "a vacancy of Si", "note": "The stress and the energies under pressure disagree on this volume.", "HSE06": -10.6}], "agreement": {"margin": 0.7, "all methods": {"on_each_member's_sign": {"agree": 3, "disagree": 0, "too_close_to_tell": 2}, "on_each_pair's_order": {"agree": 9, "disagree": 0, "too_close_to_tell": 1}}, "DD-r²SCAN against HSE06": {"on_each_member's_sign": {"agree": 3, "disagree": 0, "too_close_to_tell": 2}, "on_each_pair's_order": {"agree": 9, "disagree": 0, "too_close_to_tell": 1}, "mean_difference": 0.08, "mean_absolute_difference_as_percent_of_the_mean_size": 2.9, "mean_absolute_difference_in_changes_between_members_as_percent_of_their_mean_size": 2.7}, "r²SCAN against HSE06": {"on_each_member's_sign": {"agree": 3, "disagree": 0, "too_close_to_tell": 2}, "on_each_pair's_order": {"agree": 9, "disagree": 0, "too_close_to_tell": 1}, "mean_difference": 0.12, "mean_absolute_difference_as_percent_of_the_mean_size": 5.1, "mean_absolute_difference_in_changes_between_members_as_percent_of_their_mean_size": 5.4}}}]}